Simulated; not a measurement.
{"material": "F-43m AlP(100) on P-31m PbSb₂O₆(10-12)", "family": "junctions of semiconductors and insulators", "design": {"substrate": "PbSb2O6", "film": "AlP", "fit": 1}, "method": "One abrupt interface between two stoichiometric slabs in vacuum, at 0 K, with the film strained to the substrate. Indices are on the axes of each space group's standard setting. Each crystal was relaxed beforehand in r²SCAN+rVV10 in VASP. The learned potential PET-MAD ranked its faces and endings, and with D3 chose the arrangement, and but for magnetic metals and some other magnets set the film's thinning and inner displacements and each slab's far face, which DFT holds as they are. r²SCAN+rVV10 in our DFT code (PAW, 480 eV, dipole correction) relaxed up to 6 Å on each side of the interface, and the same atoms of each slab alone, for up to three pairs of endings. The values are those of the pair with the highest work of separation less the cost of its two cuts, which is the potential's less what the bare slabs gain in DFT. Band edges are those of the unstrained bulk crystals in HSE06, plus any spin–orbit shift from r²SCAN in VASP, lined up by the atoms' potentials in each slab's middle, and followed to the interface along any field there.", "check_against_measurements": {"summary": "The valence offsets were compared with published measurements on 103 pairs, whatever face was measured, and the conduction offsets on 40, many of them derived from measured gaps. They were 0.91 and 0.93 eV off (root mean square). Half of the valence offsets were within 0.38 eV, but 19 missed by over 1 eV, and the worst by 3.9 eV. Sorted afterwards, those with a face that is said to be made neutral by a partly filled plane, or with a warning of a field, did no better than predicting no change, and those with a gap of over 6 eV were about 1.2 eV off. The work and the dipole are unchecked. About a fifth of the library was added after this comparison: most of its magnets, ordered alloys and semimetals, every crystal of over 24 atoms, and those with Pr, Nd or a noble gas.", "properties": {"valence offset": {"bar": "missed, with a mean error in a change of 0.92 eV, against a bar of 0.35 and 1.76 for predicting no change", "least_change_taken_as_resolved": "0.95 eV"}, "conduction offset": {"bar": "missed, with a mean error in a change of 0.70 eV, against a bar of 0.35 and 1.42 for predicting no change", "least_change_taken_as_resolved": "0.95 eV"}}}, "known_limit": "Our DFT code often warns that a k-mesh, which is shifted off Γ, lacks the crystal's symmetry. For 107 bulk crystals with that warning, the HSE06 gaps were within 0.1 eV of VASP's. Its effect on the slabs is untested.", "warnings": ["Nothing tests how far the two crystals would react in time, or whether this interface could be grown. Other faces, endings or oxygen contents can give very different values."], "caution": "Some of these results are doubtful; see the notes after them.", "substrate": {"formula": "PbSb2O6", "space_group": "P-31m", "lattice_lengths_A": [5.313, 5.313, 5.35], "face": "(10-12)", "cells_in_the_ending": 1, "outer_planes_before_relaxing": "SbO, O at 0.5 Å, PbO₂ at 1.0 Å, SbO at 1.6 Å", "on_the_relaxed_bare_face": "each element's outermost atom lies at a depth of 0.0 Å for O, 0.7 Å for Sb and 1.1 Å for Pb", "hse06_gap_eV": 3.21, "r2scan_rvv10_gap_without_spin_orbit_coupling_eV": 2.53, "spin_orbit_coupling_included": true, "bare_ionisation_energy_eV": 7.38, "bare_electron_affinity_eV": 4.16}, "film": {"formula": "AlP", "space_group": "F-43m", "lattice_lengths_A": [5.464, 5.464, 5.464], "face": "(100)", "cells_in_the_ending": 2, "outer_planes_before_relaxing": "Al, P₂ at 1.4 Å, Al₂ at 2.7 Å", "on_the_relaxed_bare_face": "each element's outermost atom lies at a depth of 0.0 Å for Al and 0.1 Å for P", "note": "The lattice lengths are the unstrained crystal's, and the bare levels the strained film's.", "hse06_gap_eV": 2.27, "r2scan_rvv10_gap_without_spin_orbit_coupling_eV": 1.86, "spin_orbit_coupling_included": false, "bare_ionisation_energy_eV": 5.81, "bare_electron_affinity_eV": 3.54}, "fit": "4 cells of AlP(100) on 1 of PbSb₂O₆(10-12), with [010] along [1-210], in 56.6 Å² and 128 atoms; the film is strained by −2.6% and −2.8% in the plane and +2.6% along its normal", "values": {"valence_offset_eV": 0.93, "conduction_offset_eV": -0.02, "work_of_separation_J_per_m2": 2.65, "shortest_distance_across_A": 1.72, "interface_dipole_eV": -0.63, "alignment": "between types I and II, as the two conduction edges are nearly level"}, "standard_errors": {}, "definitions": {"valence_offset_eV": "The film's valence edge less the substrate's.", "conduction_offset_eV": "The film's conduction edge less the substrate's.", "work_of_separation_J_per_m2": "The energy to part the interface into two relaxed slabs, with the film still strained.", "shortest_distance_across_A": "The shortest distance between an atom of the substrate and one of the film.", "interface_dipole_eV": "How far joining raises the film's levels against the substrate's, from where a common vacuum level puts them."}, "search": ["the learned potential PET-MAD, with D3's dispersion, relaxed 32 placings of 2 pairs of endings, and has a work of separation of 2.66 J/m² for this one", "PbSb₂O₆ ends, before relaxing and in one cell of its face, in SbO, O at 0.5 Å, PbO₂ at 1.0 Å, SbO at 1.6 Å", "AlP(100) is made neutral by a partly filled outer plane, and ends, before relaxing and in 2 cells of its face, in Al, P₂ at 1.4 Å, Al₂ at 2.7 Å"], "other_endings": ["in the same DFT with AlP ending in P, Al₂ at 1.4 Å, P₂ at 2.7 Å, which ranks 0.44 J/m² behind: valence offset +1.30 eV, conduction offset +0.35 eV, dipole +1.24 eV and work of separation 2.50 J/m², with a bare ionisation energy of 7.32 eV for AlP and P–O nearest across (its joined cell's furthest atom, of O, moved 2.12 Å; less sure, for states deep in a bare slab's gap, a rearranged joined cell and the start of a reaction or of mixing)"], "bonding": "shortest distance across 1.72 Å (Al–O, the film's atom first); contacts within 1.17 times their covalent radii and 0.7 Å of both atoms' shortest: Al–O 7.1 per nm² at 1.72–1.83 Å, P–Sb 3.5 per nm² at 2.49–2.72 Å, P–Pb 3.5 per nm² at 2.77–2.90 Å", "structure": {"cell_A": [[5.313, 0.0, 0.0], [0.0, 10.645, 0.0], [0.0, 0.0, 50.4]], "symbols": "O Sb O O Pb O O Sb O O Sb O O Pb O O Sb O O Sb O O Pb O O Sb O O Sb O O Pb O O Sb O O Sb O O Pb O O Sb O O Sb O O Pb O O Sb O O Sb O O Pb O O Sb O O Sb O O Pb O O Sb O Al P P Al Al P P Al Al P P Al Al P P Al Al P P Al Al P P Al Al P P Al Al P P Al Al P P Al Al P P Al Al P P Al Al P P Al Al P P Al Al P P Al", "substrate_atoms": 72, "positions_from_the_learned_potential_A": [[3.21, 9.74, 6.85], [2.95, 7.93, 7.52], [2.01, 6.44, 6.93], [1.05, 0.9, 7.66], [2.6, 4.23, 7.99], [4.58, 7.27, 8.13], [3.68, 1.87, 8.22], [2.65, 0.14, 8.49], [2.05, 8.88, 8.98], [0.67, 3.4, 9.13], [0.03, 1.46, 9.25], [4.32, 10.42, 9.54], [3.61, 4.77, 10.06], [5.3, 8.17, 10.15], [1.68, 0.77, 10.15], [1.01, 5.77, 10.62], [5.31, 4.08, 10.91], [4.68, 2.21, 11.0], [3.29, 7.26, 11.52], [2.64, 5.4, 11.72], [1.64, 3.7, 11.99], [1.01, 8.79, 12.4], [2.66, 1.4, 12.47], [4.31, 4.66, 12.55], [3.66, 9.75, 12.95], [2.66, 8.05, 13.25], [2.02, 6.17, 13.43], [0.64, 0.61, 13.83], [0.0, 9.37, 14.02], [4.31, 7.68, 14.31], [3.66, 2.12, 14.71], [0.0, 5.38, 14.79], [1.65, 8.63, 14.87], [1.01, 3.08, 15.27], [5.31, 1.38, 15.56], [4.67, 10.14, 15.74], [3.3, 4.59, 16.14], [2.66, 2.71, 16.33], [1.65, 1.01, 16.62], [1.01, 6.1, 17.02], [2.66, 9.36, 17.1], [4.31, 1.97, 17.18], [3.66, 7.06, 17.58], [2.66, 5.36, 17.87], [2.02, 3.48, 18.06], [0.64, 8.57, 18.46], [0.0, 6.69, 18.64], [4.31, 4.99, 18.93], [3.66, 10.08, 19.33], [0.0, 2.69, 19.41], [1.65, 5.95, 19.49], [1.01, 0.38, 19.94], [5.3, 9.34, 20.19], [4.66, 7.45, 20.38], [3.3, 1.86, 20.7], [2.66, 10.62, 20.98], [1.65, 8.92, 21.25], [1.12, 3.49, 21.65], [2.74, 6.8, 21.78], [4.3, 9.9, 21.82], [3.76, 4.34, 22.04], [2.74, 2.66, 22.39], [2.04, 0.83, 22.71], [0.71, 5.87, 23.32], [0.04, 4.06, 23.19], [4.44, 2.32, 23.43], [3.78, 7.64, 24.09], [5.25, 0.2, 24.52], [1.82, 3.29, 24.12], [1.14, 8.14, 24.66], [5.26, 6.66, 25.02], [4.25, 4.78, 24.74], [2.93, 1.0, 43.55], [1.4, 4.78, 43.53], [4.48, 2.53, 43.53], [0.29, 1.0, 42.08], [2.94, 3.66, 42.08], [4.26, 5.0, 40.65], [1.63, 2.31, 40.66], [2.95, 6.32, 39.25], [0.29, 3.66, 39.27], [1.62, 4.99, 37.86], [4.27, 2.33, 37.86], [0.29, 6.32, 36.46], [2.94, 3.66, 36.46], [4.27, 4.99, 35.06], [1.62, 2.33, 35.06], [2.94, 1.0, 33.66], [0.29, 3.66, 33.66], [1.62, 4.99, 32.26], [4.27, 2.33, 32.26], [0.27, 6.31, 30.86], [2.92, 3.62, 30.85], [4.28, 4.93, 29.49], [1.6, 2.34, 29.41], [2.86, 6.26, 28.22], [0.23, 3.63, 27.97], [1.52, 5.15, 26.67], [4.3, 2.24, 26.58], [2.95, 3.78, 25.47], [2.93, 6.32, 43.55], [1.4, 10.1, 43.53], [4.48, 7.85, 43.53], [0.29, 6.32, 42.08], [2.94, 8.98, 42.08], [4.26, 10.32, 40.65], [1.63, 7.64, 40.66], [2.95, 1.0, 39.25], [0.29, 8.98, 39.27], [1.62, 10.31, 37.86], [4.27, 7.65, 37.86], [0.29, 1.0, 36.46], [2.94, 8.98, 36.46], [4.27, 10.31, 35.06], [1.62, 7.65, 35.06], [2.94, 6.32, 33.66], [0.29, 8.98, 33.66], [1.62, 10.31, 32.26], [4.27, 7.65, 32.26], [0.3, 1.02, 30.84], [2.98, 9.01, 30.86], [4.3, 10.34, 29.44], [1.6, 7.69, 29.53], [2.98, 1.02, 28.0], [0.44, 9.11, 28.04], [1.8, 10.32, 26.52], [4.18, 7.7, 26.99], [2.72, 8.44, 25.29]], "relaxed_positions_A": [[3.21, 9.74, 6.85], [2.95, 7.93, 7.52], [2.01, 6.44, 6.93], [1.05, 0.9, 7.66], [2.6, 4.23, 7.99], [4.58, 7.27, 8.13], [3.68, 1.87, 8.22], [2.65, 0.14, 8.49], [2.05, 8.88, 8.98], [0.67, 3.4, 9.13], [0.03, 1.46, 9.25], [4.32, 10.42, 9.54], [3.61, 4.77, 10.06], [5.3, 8.17, 10.15], [1.68, 0.77, 10.15], [1.01, 5.77, 10.62], [5.31, 4.08, 10.91], [4.68, 2.21, 11.0], [3.29, 7.26, 11.52], [2.64, 5.4, 11.72], [1.64, 3.7, 11.99], [1.01, 8.79, 12.4], [2.66, 1.4, 12.47], [4.31, 4.66, 12.55], [3.66, 9.75, 12.95], [2.66, 8.05, 13.25], [2.02, 6.17, 13.43], [0.64, 0.61, 13.83], [0.0, 9.37, 14.02], [4.31, 7.68, 14.31], [3.66, 2.12, 14.71], [0.0, 5.38, 14.79], [1.65, 8.63, 14.87], [1.01, 3.08, 15.27], [5.31, 1.38, 15.56], [4.67, 10.14, 15.74], [3.3, 4.59, 16.14], [2.66, 2.71, 16.33], [1.65, 1.01, 16.62], [1.01, 6.1, 17.02], [2.66, 9.36, 17.1], [4.31, 1.97, 17.18], [3.66, 7.06, 17.58], [2.66, 5.36, 17.87], [2.02, 3.48, 18.06], [0.64, 8.57, 18.46], [0.0, 6.69, 18.64], [4.31, 4.99, 18.93], [3.66, 10.08, 19.33], [0.0, 2.69, 19.41], [1.65, 5.95, 19.49], [1.01, 0.38, 19.92], [5.3, 9.34, 20.2], [4.66, 7.45, 20.37], [3.3, 1.86, 20.65], [2.66, 10.63, 20.97], [1.65, 8.94, 21.25], [1.12, 3.5, 21.6], [2.73, 6.8, 21.81], [4.29, 9.9, 21.81], [3.77, 4.35, 22.0], [2.75, 2.67, 22.34], [2.05, 0.85, 22.68], [0.71, 5.87, 23.25], [0.04, 4.06, 23.14], [4.45, 2.33, 23.38], [3.76, 7.58, 24.02], [5.12, 0.27, 24.61], [1.83, 3.31, 24.06], [1.15, 8.13, 24.59], [5.27, 6.67, 24.97], [4.28, 4.77, 24.71], [2.93, 1.03, 43.53], [1.4, 4.81, 43.51], [4.47, 2.56, 43.51], [0.28, 1.02, 42.06], [2.94, 3.69, 42.06], [4.26, 5.03, 40.64], [1.63, 2.34, 40.64], [2.95, 6.35, 39.23], [0.29, 3.69, 39.26], [1.61, 5.02, 37.85], [4.27, 2.36, 37.85], [0.29, 6.35, 36.44], [2.94, 3.69, 36.44], [4.27, 5.02, 35.04], [1.61, 2.36, 35.04], [2.94, 1.03, 33.64], [0.29, 3.69, 33.64], [1.61, 5.02, 32.24], [4.27, 2.36, 32.24], [0.26, 6.34, 30.84], [2.92, 3.65, 30.84], [4.28, 4.95, 29.45], [1.6, 2.36, 29.38], [2.87, 6.3, 28.18], [0.23, 3.65, 27.94], [1.52, 5.18, 26.62], [4.28, 2.25, 26.55], [2.94, 3.79, 25.43], [2.93, 6.35, 43.53], [1.4, 10.13, 43.51], [4.47, 7.88, 43.51], [0.28, 6.34, 42.06], [2.94, 9.01, 42.06], [4.26, 10.35, 40.64], [1.63, 7.66, 40.64], [2.95, 1.02, 39.23], [0.29, 9.01, 39.26], [1.61, 10.34, 37.85], [4.27, 7.68, 37.85], [0.29, 1.03, 36.44], [2.94, 9.01, 36.44], [4.27, 10.34, 35.04], [1.61, 7.68, 35.04], [2.94, 6.35, 33.64], [0.29, 9.01, 33.64], [1.61, 10.34, 32.24], [4.27, 7.68, 32.24], [0.29, 1.04, 30.83], [2.98, 9.03, 30.84], [4.3, 10.35, 29.41], [1.59, 7.72, 29.49], [2.96, 1.03, 27.99], [0.44, 9.14, 28.0], [1.8, 10.35, 26.45], [4.17, 7.75, 26.92], [2.72, 8.46, 25.2]], "largest_force_eV_per_A": 0.078}, "notes_on_the_results": {"warnings": ["AlP's bare levels, and so the dipole, are those of its partly filled plane, and may be far from a real surface's. So may the line-up, where the crystals hardly bond.", "Alone, the slab of AlP has rearranged, moving an atom of Al by 1.2 Å. Its bare levels are that slab's, and the work is measured against it."]}, "run_times": ["structure search with the learned potential PET-MAD and D3 (128 atoms): 427 s on 16 vCPUs (AMD EPYC).", "r²SCAN+rVV10 potentials and edges of a bulk crystal in our DFT code, 2 runs (2 to 9 atoms): 5 to 12 s each on 16 vCPUs (AMD EPYC).", "HSE06 band edges of a bulk crystal in our DFT code, 2 runs (2 to 9 atoms): 4 to 10 s each on 16 vCPUs (AMD EPYC).", "r²SCAN+rVV10 relaxation of a slab in our DFT code, 5 runs (56 to 128 atoms): 53 to 459 s each on 16 vCPUs (AMD EPYC, Intel Xeon).", "r²SCAN+rVV10 single point of a slab in our DFT code, 5 runs (56 to 128 atoms): 26 to 120 s each on 16 vCPUs (AMD EPYC, Intel Xeon)."]}